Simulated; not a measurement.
{"formula": "La2Cu3Ga", "space_group": "Pmm2", "property": "Bader charges", "method": {"name": "r²SCAN, with Bader's analysis of the density", "program": "our DFT code", "known_error": "In our tests on over 100 crystals, our DFT code's and VASP's mean charges of an element differed by 0.01 e in the median, and by about 0.3 e at most, in perchlorates, where our DFT code's match a calculation with all the electrons."}, "notes": ["Sites are numbered by element in the order of the structure's list, and are given only where an element's atoms differ by 0.05 e or more.", "A Bader charge is not an oxidation state: in a salt it's usually smaller, and in an alloy it also counts how the atoms share the space.", "Our own script averages the atoms' charges, and gives any maximum of the density on a bond between two like atoms of a non-metal or metalloid to those atoms.", "Electrons between the atoms, as in an electride, count as an atom's unless the density has a maximum there."], "values": {"mean_charges_e": {"La": 1.43, "Cu": -0.71, "Ga": -0.72}, "charges_of_unlike_sites_e": {"Cu1": -0.74, "Cu2": -0.69, "Cu3": -0.71}, "mean_basin_volumes_Å3": {"La": 22.9, "Cu": 20.0, "Ga": 22.4}}, "structure": {"cell": {"a": 3.853, "b": 4.362, "c": 7.624}, "sites": [["La", "1a", 0, 0, 0], ["La", "1b", 0, 0.5, 0.4861], ["Cu", "1c", 0.5, 0, 0.3297], ["Cu", "1c", 0.5, 0, 0.6615], ["Cu", "1d", 0.5, 0.5, 0.1562], ["Ga", "1d", 0.5, 0.5, 0.8204]], "relaxed_in": "r²SCAN", "starting_structure": "a guess, made by putting other elements into a known structure and scaling its cell"}, "ground_state": {"method": "r²SCAN", "program": "our DFT code", "energy_above_hull_meV_per_atom": 24, "magnetic_order": "none"}, "run_times": {"this_property": ["Our DFT code, r²SCAN single point with Bader charges (6 atoms, 700 k-points): 80 s on 4 vCPUs (Intel Xeon)."]}}